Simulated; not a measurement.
{"property": "local vibrational modes of a defect", "host": "Hf₀.₅Zr₀.₅O₂ in hafnia's polar orthorhombic form, with Hf and Zr in alternate (001) planes", "formula": "HfZrO4", "defect": "N on a site of O", "symbol": "N_O", "charge": "+1", "space_group_of_the_host": "Pc", "series": ["Local modes of an atom on a site of O in Hf₀.₅Zr₀.₅O₂ in hafnia's polar orthorhombic form, with Hf and Zr in alternate (001) planes", "Local modes of N_O in Hf₀.₅Zr₀.₅O₂ in hafnia's polar orthorhombic form, with Hf and Zr in alternate (001) planes, by charge", "Local modes of N_O(+1) across hosts"], "method": "Every value is calculated by DFT, and not measured, in the plane-wave PAW program VASP 6.6.1, and is in the meta-GGA r²SCAN unless it's under another method's name. The cell has 96 sites, on the lattice of r²SCAN in our DFT code, with one mean-value k-point, a cutoff of 500 eV and the PAW files Hf_sv_GW, N_GW_new, O_GW_new and Zr_sv_GW. Its charge has a uniform background, and its forces no correction for that. Each run began with a rough one in PBEsol, from neutral atoms, whose mismatch in charge can set off a BRMIX warning there. The form and spin that it starts from were the lowest at this charge in HSE06, in a search of many sites, shapes and spins in our DFT code, on an earlier build, in which this charge is stable for some Fermi levels. That leaves out states whose carrier spreads into the host's bands. Such a search misses a lower form in about 4% of cases. r²SCAN relaxed that start, and moved the light atom (N#1) by ±0.02 Å along three axes. The other force constants began as the perfect supercell's in r²SCAN, with guessed springs for new bonds. Those that a local mode needs were then calculated, by further moves along it, until at least 95% of it lay along calculated moves. That analysis is by our own code. To compare methods, the screened hybrid HSE06 and the GGAs PBEsol and RPBE were each set to relax the defect in that cell, and to move it there along the highest of those modes, up to three (only the highest of a degenerate set), allowing for a small change in their shape. All keep that one lattice. Each method's own would change its values. There is no dispersion term, spin–orbit coupling, temperature or zero-point expansion of the lattice.", "lab_check": "For modes of heavier atoms, r²SCAN passed a check against 45 measured lines in semiconductors, with none in an oxide. It found no mode for one. Its harmonic values of the rest were 2.0% off on average and 9% at worst, and its changes between defects in one host were 8% off, with the right sign in 269 of the 270 that were over 3%. HSE06 was about 2% off, and PBEsol and RPBE 3 to 4% too low. Over both H and heavier atoms, 45 isotope shifts were 4.6% off. Most of the measured lines were read in abstracts, reviews and tables, and no mode in a gap of the host's bands was among them.", "known_error": "In 95 defects in oxides, nitrides and other crystals with wide gaps, a cell of about twice this size changed local modes by 0.5% on average and 2.6% at most, but for one that relaxed otherwise. A 2×2×2 k-mesh changed those of about 120 defects by 0.2% on average and 3% at most. Harder PAW files at 950 eV changed 115 defects' modes by 0.5% on average and 7% at most. Moving every atom changed three defects' by at most 0.2%. A mode near a band's edge can count as local in one cell and not in another, and one can be missed if it's weakly localised, above all in a gap, or if it lies mostly on a displaced neighbour. Under 1,000 cm⁻¹ HSE06's values, which come from its forces, are now and then rough. ", "definitions": "A local mode here lies outside the perfect crystal's phonon bands (over 1% above their top, or in a gap and 2.5% clear of them), and has at least 30% of its kinetic energy on the light atoms and their neighbours. The defect's other atoms may have modes of their own, which are given apart, and only where they were calculated and lie over 2% above the bands. The point group is that of the atoms within about 3 Å of the defect, to 0.05 Å. Modes that it makes degenerate are given as one, at their mean, since the cell's shape and its k-points can split them, and can lower the point group too. Wavenumbers are harmonic unless they're called anharmonic, and are for each element's commonest isotope. Whether a mode shows in infrared absorption or Raman scattering isn't calculated. A light atom's force constants and own wavenumbers are with every other atom held, along its three principal axes, and aren't lines of a spectrum. Its quartiles are those of the wavenumbers among which its kinetic energy along that axis is shared once all atoms move. Inside the host's bands these are rough, since they rest mostly on the perfect crystal's force constants, and are no sharp lines. A small v is a vacancy.", "notes": ["In the search this charge was stable over less than 0.15 eV of Fermi levels in HSE06 and not stable in r²SCAN, so it may not occur in equilibrium."], "structure_in_r²SCAN": {"shape": "One N lies 0.36 Å from a 3-fold site of O, with 1 O at 1.54 Å, 2 Hf at 2.15 to 2.19 Å and 2 Zr at 2.30 to 2.93 Å. Of the host's other atoms, these have drawn apart: Hf–O from 2.14 to 3.09 Å.", "point_group": "C1", "atoms_Å": {"N#1": "0.000 0.000 0.000", "O#2": "-1.494 -0.389 -0.040", "Hf#3": "1.212 -1.595 0.773", "Hf#4": "-1.416 1.428 0.877", "Zr#5": "0.838 1.170 -1.792", "Zr#6": "-1.654 -1.543 -1.862"}, "largest_force_left_eV/Å": 0.008}, "electrons_in_r²SCAN": {"net_spin_μB": 0, "least_gap_within_one_spin_at_the_k_point_eV": 3.77, "energies_of_other_net_spins_above_it_unrelaxed_eV": {"2 μB": 3.32}}, "top_of_the_host's_phonon_bands_in_r²SCAN": "784 cm⁻¹, from the force constants of a perfect cell of 144 sites. Those lack the long-range field of the longest longitudinal optical waves, which may lie higher, or in a gap. Without that field a gap among the optical bands can also close, and a mode in it then isn't listed.", "local_modes": [{"r²SCAN_wavenumber_cm⁻¹": 796, "degeneracy": 1, "lies": "1% above the host's phonon bands, but so near them that the longest longitudinal optical waves, which the cell lacks, may reach it", "shares_of_its_kinetic_energy": {"N#1": 0.44, "O#2": 0.3}, "moves_for_a_longest_of_1": {"N#1": "0.94 -0.34 0.06", "O#2": "-0.53 -0.47 -0.29"}, "changes_of_bonds_with_those_moves": {"N#1–O#2": 1.47, "N#1–Hf#3": -0.82, "N#1–Hf#4": 0.83, "N#1–Zr#5": -0.14, "N#1–Zr#6": 0.38}, "isotopes_in_r²SCAN": [{"change": "¹⁵N in place of ¹⁴N at N#1", "no_value": "It then mixes with other modes, or no longer counts as local."}, {"change": "¹⁸O in place of ¹⁶O at O#2", "no_value": "It then mixes with other modes, or no longer counts as local."}], "by_method_cm⁻¹": {"r²SCAN": 796, "HSE06": 857, "PBEsol": 804, "RPBE": 779}, "methods'_range_as_%_of_their_mean": 9.6}], "light_atoms_in_r²SCAN": [{"atom": "N#1", "neighbours_Å": {"O#2": 1.544, "Hf#3": 2.148, "Hf#4": 2.193, "Zr#5": 2.298, "Zr#6": 2.929}, "principal_axes": [{"axis": "-0.81 0.56 -0.14", "force_constant_eV/Å²": 23.9, "own_wavenumber_cm⁻¹": 681, "quartiles_cm⁻¹": [600, 740, 800]}, {"axis": "0.56 0.70 -0.44", "force_constant_eV/Å²": 15.0, "own_wavenumber_cm⁻¹": 540, "quartiles_cm⁻¹": [340, 570, 640]}, {"axis": "0.15 0.44 0.89", "force_constant_eV/Å²": 9.1, "own_wavenumber_cm⁻¹": 420, "quartiles_cm⁻¹": [330, 420, 480]}]}], "bonds_by_method_Å": {"N#1–O#2": {"r²SCAN": 1.544, "HSE06": 1.505, "PBEsol": 1.517, "RPBE": 1.555}}, "host_crystal": {"primitive_cell_Å": ["0.0000 5.0511 0.0000", "-0.0077 0.0000 5.0781", "5.2654 0.0000 -0.0080"], "supercell_matrices": {"96 sites": [[0, 0, 2], [1, 2, 0], [-2, 0, 1]]}}, "run_times": ["r²SCAN relaxation, force constants and local modes, in VASP, in the small cell (96 atoms): 2,825 s on 16 vCPUs (AMD EPYC).", "HSE06 relaxation and displacements, in VASP, in the small cell (96 atoms): 5,898 s on 32 vCPUs (AMD EPYC).", "PBEsol relaxation and displacements, in VASP, in the small cell (96 atoms): 1,154 s on 16 vCPUs (Intel Xeon).", "RPBE relaxation and displacements, in VASP, in the small cell (96 atoms): 1,007 s on 16 vCPUs (AMD EPYC).", "r²SCAN single point at another spin, in VASP, in the small cell (96 atoms): 395 s on 16 vCPUs (Intel Xeon)."]}